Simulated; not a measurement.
{"formula": "TaNb3(PO4)6", "space_group": "R3", "property": "Bader charges", "method": {"name": "r²SCAN, with Bader's analysis of the density", "program": "our DFT code", "known_error": "In our tests on over 100 crystals, our DFT code's and VASP's mean charges of an element differed by 0.01 e in the median, and by about 0.3 e at most, in perchlorates, where our DFT code's match a calculation with all the electrons."}, "notes": ["Sites are numbered by element in the order of the structure's list, and are given only where an element's atoms differ by 0.05 e or more.", "A Bader charge is not an oxidation state: in a salt it's usually smaller, and in an alloy it also counts how the atoms share the space.", "Our own script averages the atoms' charges, and gives any maximum of the density on a bond between two like atoms of a non-metal or metalloid to those atoms.", "The values leave out spin–orbit coupling.", "The remaining notes are on the crystal's structure and ground state.", "r²SCAN can choose the wrong magnetic order, or give one to a crystal that really has none."], "caution": "The crystal's structure or ground state is in some doubt; see the notes after the results.", "values": {"mean_charges_e": {"Ta": 3.17, "Nb": 2.81, "P": 3.92, "O": -1.46}, "charges_of_unlike_sites_e": {"Nb1": 2.73, "Nb2": 2.78, "Nb3": 2.93}, "mean_basin_volumes_Å3": {"Ta": 8.9, "Nb": 9.8, "P": 2.8, "O": 16.5}}, "structure": {"cell": {"a": 8.785, "c": 21.978}, "sites": [["Ta", "3a", 0, 0, -0.0007], ["Nb", "3a", 0, 0, 0.2169], ["Nb", "3a", 0, 0, 0.4982], ["Nb", "3a", 0, 0, 0.7158], ["P", "9b", -0.0011, 0.2838, 0.1084], ["P", "9b", 0.0038, 0.7177, 0.6067], ["O", "9b", 0.0235, 0.1972, 0.7659], ["O", "9b", 0.0184, 0.19, 0.0522], ["O", "9b", 0.0311, 0.8264, 0.2675], ["O", "9b", 0.0364, 0.8306, 0.5503], ["O", "9b", 0.1573, 0.6821, 0.3299], ["O", "9b", 0.1645, 0.6931, 0.6159], ["O", "9b", 0.1651, 0.4626, 0.1135], ["O", "9b", 0.16, 0.4612, 0.8318]], "relaxed_in": "r²SCAN", "starting_structure": "a guess, made by putting other elements into another crystal's structure, and relaxing or resizing it with learned potentials"}, "ground_state": {"method": "r²SCAN", "program": "our DFT code", "energy_above_hull_meV_per_atom": 0, "magnetic_order": "ferromagnetic"}, "notes_on_the_results": {"notes": ["The basins leave out 8% of the cell, where the density is under 0.001 electrons per bohr³.", "The remaining notes are on the crystal's structure and ground state.", "Without a U, the gap in r²SCAN of a compound with moments on an open d shell can be several times too narrow."]}, "run_times": {"this_property": ["Our DFT code, r²SCAN single point with Bader charges (34 atoms, 98 k-points, spin-polarised): 79 s on 16 vCPUs (AMD EPYC)."]}}